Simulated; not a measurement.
{"material": "P6₃/mmc La(0001) on I-42d MgSiAs₂(110)", "family": "metals on semiconductors and insulators", "design": {"substrate": "MgSiAs2", "film": "La", "fit": 1}, "method": "One abrupt interface between two stoichiometric slabs in vacuum, at 0 K, with the film strained to the substrate. Indices are on the axes of each space group's standard setting. Each crystal was relaxed beforehand in r²SCAN+rVV10 in VASP. The learned potential PET-MAD ranked its faces and endings, and with D3 chose the arrangement, and but for magnetic metals and some other magnets set the film's thinning and inner displacements and each slab's far face, which DFT holds as they are. r²SCAN+rVV10 in our DFT code (PAW, 480 eV, dipole correction) relaxed up to 6 Å on each side of the interface, and the same atoms of each slab alone, for up to three pairs of endings. The values are those of the pair with the highest work of separation less the cost of its two cuts, which is the potential's less what the bare slabs gain in DFT. Band edges are those of the unstrained bulk crystals in HSE06, plus any spin–orbit shift from r²SCAN in VASP, lined up by the atoms' potentials in each slab's middle, and followed to the interface along any field there.", "check_against_measurements": {"summary": "The barriers were compared with published measurements on 249 pairs, whatever face was measured and with a pair's two barriers related by its measured gap, and were 0.45 eV off for electrons and 0.53 for holes (root mean square), with the largest misses on wide gaps. Their differences between two substrates under one metal beat predicting none, though for electrons only narrowly without the gaps of over 5 eV, but those between two metals on one substrate didn't: they were 0.44 eV off against 0.38, though 70% of those measured at 0.2 eV or more had the right sign. The works were compared with those of 62 pairs, mostly from liquid drops on ceramics or glass and then raised by 28% (the median by which the solid metals' calculated surface energies exceed their liquids' measured surface tensions), and were 0.76 J/m² too high on average, most of all on nitrides, SiC and diamond, and their differences were worse than predicting none (1.04 against 0.54 J/m²). The dipole is unchecked. Where two metals' barriers were calculated to differ by 0.65 eV or more, the measured difference was typically a third of that, so a ranking of metals is the calculation's, and may not hold in real contacts. The 25 electron barriers that were calculated at 0.6 eV or less, with 1.5 eV or more for holes, were 0.5 eV too low on average. About a fifth of the library was added after this comparison: most of its magnets, ordered alloys and semimetals, every crystal of over 24 atoms, and those with Pr, Nd or a noble gas. Eleven electron barriers with those metals, seven of them Cr's, were then 0.77 eV off, or 0.43 without Cr on BN, which was 2.2 eV too low. Three more were stopped unfinished.", "properties": {"electron barrier": {"bar": "missed, with an error in a change of substrate of 0.63 eV, against a bar of 0.40 and 1.31 for predicting no change", "least_change_taken_as_resolved": "0.65 eV"}, "hole barrier": {"bar": "missed, with an error in a change of substrate of 0.80 eV, against a bar of 0.40 and 1.71 for predicting no change", "least_change_taken_as_resolved": "0.8 eV"}}, "failed": {"a barrier's change between two metals on one substrate": "an error of 0.44 eV, against a bar of 0.40 and 0.38 for predicting no change", "work of separation": "an error in a change of 1.04 J/m², against a bar of 0.45 and 0.54 for predicting no change"}}, "known_limit": "Against measurements of liquid metals on crystals with a gap, this method's works of separation did worse than predicting no change. They are those of ideal, clean faces, and can be many times the measured ones, above all on diamond, SiC and nitrides. Our DFT code often warns that a k-mesh, which is shifted off Γ, lacks the crystal's symmetry. For 107 bulk crystals with that warning, the HSE06 gaps were within 0.1 eV of VASP's. Its effect on the slabs is untested.", "warnings": ["Nothing tests how far the two crystals would react in time, or whether this interface could be grown. Other faces, endings or oxygen contents can give very different values."], "caution": "Some of these results are doubtful; see the notes after them.", "substrate": {"formula": "MgSiAs2", "space_group": "I-42d", "lattice_lengths_A": [5.901, 5.901, 10.67], "face": "(110)", "cells_in_the_ending": 1, "outer_planes_before_relaxing": "MgSiAs, As at 0.3 Å, MgSiAs at 2.2 Å, As at 2.4 Å", "on_the_relaxed_bare_face": "each element's outermost atom lies at a depth of 0.0 Å for As, 0.8 Å for Mg and 0.9 Å for Si", "hse06_gap_eV": 1.76, "r2scan_rvv10_gap_without_spin_orbit_coupling_eV": 1.47, "spin_orbit_coupling_included": true, "bare_ionisation_energy_eV": 5.51, "bare_electron_affinity_eV": 3.75}, "film": {"formula": "La", "space_group": "P6_3/mmc", "lattice_lengths_A": [3.75, 3.75, 11.956], "face": "(0001)", "cells_in_the_ending": 1, "outer_planes_before_relaxing": "La, La at 3.0 Å", "note": "The lattice lengths are the unstrained crystal's, and the bare levels the strained film's.", "bare_work_function_eV": 3.37}, "fit": "7 cells of La(0001) on 2 of MgSiAs₂(110), with [1-100] along [1-11], in 89.0 Å² and 116 atoms; the film is strained by +4.3% and +0.1% in the plane and −2.2% along its normal", "values": {"electron_barrier_eV": 0.58, "hole_barrier_eV": 1.17, "work_of_separation_J_per_m2": 2.27, "shortest_distance_across_A": 2.88, "interface_dipole_eV": -0.96}, "standard_errors": {}, "definitions": {"electron_barrier_eV": "The substrate's conduction edge less the Fermi level.", "hole_barrier_eV": "The Fermi level less the substrate's valence edge.", "work_of_separation_J_per_m2": "The energy to part the interface into two relaxed slabs, with the film still strained.", "shortest_distance_across_A": "The shortest distance between an atom of the substrate and one of the film.", "interface_dipole_eV": "How far joining raises the film's levels against the substrate's, from where a common vacuum level puts them."}, "search": ["the learned potential PET-MAD, with D3's dispersion, relaxed 32 placings, and has a work of separation of 2.39 J/m² for this one", "MgSiAs₂ ends, before relaxing and in one cell of its face, in MgSiAs, As at 0.3 Å, MgSiAs at 2.2 Å, As at 2.4 Å", "La ends, before relaxing and in one cell of its face, in La, La at 3.0 Å"], "other_endings": [], "bonding": "shortest distance across 2.88 Å (La–As, the film's atom first); contacts within 1.17 times their covalent radii and 0.7 Å of both atoms' shortest: La–As 20.2 per nm² at 2.88–3.34 Å, La–Si 10.1 per nm² at 2.93–3.67 Å, La–Mg 5.6 per nm² at 3.23–3.57 Å", "structure": {"cell_A": [[6.773, 0.0, 0.0], [-3.263, 13.147, 0.0], [0.0, 0.0, 46.08]], "symbols": "As Mg Si As As Mg Si As As Mg Si As As Mg Si As As Mg Si As As Mg Si As As Mg Si As As Mg Si As As Mg Si As As Mg Si As As Mg Si As As Mg Si As As Mg Si As As Mg Si As As Mg Si As As Mg Si As As Mg Si As As Mg Si As As Mg Si As As Mg Si As As Mg Si As As Mg Si As La La La La La La La La La La La La La La La La La La La La La La La La La La La La", "substrate_atoms": 88, "positions_from_the_learned_potential_A": [[2.39, 0.63, 7.09], [2.84, 3.06, 7.88], [-2.77, 13.02, 7.97], [5.25, 4.17, 7.53], [5.78, 0.91, 9.42], [3.32, 0.01, 9.51], [-0.79, 3.27, 9.59], [1.44, 4.01, 9.82], [4.84, 3.98, 11.55], [3.49, 13.14, 11.7], [2.59, 3.29, 11.73], [2.43, 0.93, 11.84], [1.61, 4.23, 13.64], [-0.82, 3.29, 13.79], [3.39, -0.0, 13.79], [5.63, 0.7, 13.94], [2.24, 0.7, 15.73], [2.57, 3.29, 15.88], [0.0, 0.0, 15.88], [5.0, 4.23, 16.03], [5.81, 0.94, 17.81], [1.75, 6.57, 17.96], [-0.82, 3.29, 17.96], [1.43, 3.99, 18.11], [4.81, 3.99, 19.9], [0.0, 0.0, 20.05], [2.57, 3.29, 20.05], [2.43, 0.94, 20.2], [1.61, 4.23, 21.98], [-0.82, 3.29, 22.13], [3.39, -0.0, 22.13], [5.63, 0.7, 22.28], [2.26, 0.67, 24.08], [2.59, 3.24, 24.16], [-3.24, 13.12, 24.17], [4.98, 4.22, 24.4], [5.92, 0.84, 26.17], [1.66, 6.61, 26.32], [-0.78, 3.2, 26.27], [1.43, 4.01, 26.35], [4.94, 3.64, 28.37], [2.43, 10.77, 27.96], [2.43, 3.29, 28.36], [2.51, 0.94, 28.51], [0.76, 7.2, 7.09], [1.21, 9.64, 7.88], [-1.13, 6.44, 7.97], [3.62, 10.74, 7.53], [4.15, 7.48, 9.42], [1.69, 6.58, 9.51], [-2.43, 9.84, 9.59], [-0.2, 10.58, 9.82], [3.21, 10.55, 11.55], [5.12, 6.57, 11.7], [0.96, 9.86, 11.73], [0.8, 7.51, 11.84], [-0.02, 10.8, 13.64], [-2.45, 9.86, 13.79], [1.75, 6.57, 13.79], [4.0, 7.28, 13.94], [0.61, 7.28, 15.73], [0.94, 9.86, 15.88], [-1.63, 6.57, 15.88], [3.37, 10.8, 16.03], [4.18, 7.51, 17.81], [0.12, 13.15, 17.96], [-2.45, 9.86, 17.96], [-0.2, 10.56, 18.11], [3.18, 10.56, 19.9], [-1.63, 6.57, 20.05], [0.94, 9.86, 20.05], [0.8, 7.51, 20.2], [-0.02, 10.8, 21.98], [-2.45, 9.86, 22.13], [1.75, 6.57, 22.13], [4.0, 7.28, 22.28], [0.58, 7.3, 24.07], [0.9, 9.88, 24.22], [5.11, 6.57, 24.26], [3.33, 10.8, 24.3], [4.16, 7.55, 26.25], [0.18, 13.09, 26.26], [4.28, 10.02, 26.31], [-0.1, 10.46, 26.57], [4.33, 9.06, 30.3], [-0.85, 8.41, 28.03], [1.85, 8.87, 29.86], [0.91, 6.81, 28.91], [5.19, 2.79, 38.99], [0.63, 2.78, 36.26], [6.19, 1.96, 33.2], [0.33, 4.24, 30.56], [1.89, 12.18, 38.99], [-2.67, 12.17, 36.26], [2.02, 11.91, 33.99], [6.26, 0.9, 29.19], [1.79, 0.91, 38.99], [4.0, 0.9, 36.26], [1.94, 0.27, 32.88], [3.5, 2.29, 31.02], [1.86, 8.43, 38.99], [4.07, 8.41, 36.26], [2.67, 8.01, 32.88], [2.4, 11.52, 31.09], [-1.51, 10.3, 38.99], [0.7, 10.29, 36.26], [-1.43, 10.16, 33.23], [-0.64, 11.44, 29.45], [1.82, 4.67, 38.99], [4.03, 4.65, 36.26], [2.36, 4.22, 33.37], [3.73, 6.15, 29.47], [-1.55, 6.55, 38.99], [0.66, 6.53, 36.26], [-1.15, 5.51, 33.36], [-0.09, 7.78, 31.74]], "relaxed_positions_A": [[2.39, 0.63, 7.09], [2.84, 3.06, 7.88], [-2.77, 13.02, 7.97], [5.25, 4.17, 7.53], [5.78, 0.91, 9.42], [3.32, 0.01, 9.51], [-0.79, 3.27, 9.59], [1.44, 4.01, 9.82], [4.84, 3.98, 11.55], [3.49, 13.14, 11.7], [2.59, 3.29, 11.73], [2.43, 0.93, 11.84], [1.61, 4.23, 13.64], [-0.82, 3.29, 13.79], [3.39, 0.0, 13.79], [5.63, 0.7, 13.94], [2.24, 0.7, 15.73], [2.57, 3.29, 15.88], [0.0, 0.0, 15.88], [5.0, 4.23, 16.03], [5.81, 0.94, 17.81], [1.75, 6.57, 17.96], [-0.82, 3.29, 17.96], [1.43, 3.99, 18.11], [4.81, 3.99, 19.9], [0.0, 0.0, 20.05], [2.57, 3.29, 20.05], [2.43, 0.94, 20.2], [1.61, 4.23, 21.98], [-0.82, 3.29, 22.13], [3.39, 0.0, 22.13], [5.63, 0.7, 22.28], [2.26, 0.67, 24.08], [2.58, 3.25, 24.2], [-3.25, 13.12, 24.18], [4.99, 4.22, 24.38], [5.88, 0.89, 26.13], [1.64, 6.66, 26.42], [-0.79, 3.26, 26.27], [1.44, 4.04, 26.39], [4.96, 3.75, 28.38], [2.64, 10.67, 28.14], [2.45, 3.27, 28.38], [2.64, 0.9, 28.47], [0.76, 7.2, 7.09], [1.21, 9.64, 7.88], [-1.13, 6.44, 7.97], [3.62, 10.74, 7.53], [4.15, 7.48, 9.42], [1.69, 6.58, 9.51], [-2.43, 9.84, 9.59], [-0.2, 10.58, 9.82], [3.21, 10.55, 11.55], [5.12, 6.57, 11.7], [0.96, 9.86, 11.73], [0.8, 7.51, 11.84], [-0.02, 10.8, 13.64], [-2.45, 9.86, 13.79], [1.75, 6.57, 13.79], [4.0, 7.28, 13.94], [0.61, 7.28, 15.73], [0.94, 9.86, 15.88], [-1.63, 6.57, 15.88], [3.37, 10.8, 16.03], [4.18, 7.51, 17.81], [0.12, 13.15, 17.96], [-2.45, 9.86, 17.96], [-0.2, 10.56, 18.11], [3.18, 10.56, 19.9], [-1.63, 6.57, 20.05], [0.94, 9.86, 20.05], [0.8, 7.51, 20.2], [-0.02, 10.8, 21.98], [-2.45, 9.86, 22.13], [1.75, 6.57, 22.13], [4.0, 7.28, 22.28], [0.59, 7.29, 24.09], [0.86, 9.89, 24.28], [5.12, 6.57, 24.26], [3.32, 10.8, 24.28], [4.15, 7.54, 26.24], [0.18, 13.02, 26.24], [4.27, 9.97, 26.27], [-0.13, 10.42, 26.66], [4.34, 9.15, 30.36], [-0.95, 8.38, 28.08], [1.84, 8.9, 30.1], [0.91, 6.92, 29.02], [5.03, 2.41, 39.27], [0.47, 2.4, 36.55], [5.75, 1.99, 33.37], [0.3, 4.26, 30.65], [1.73, 11.8, 39.27], [-2.83, 11.79, 36.55], [1.94, 11.75, 34.16], [6.44, 0.93, 29.08], [1.63, 0.54, 39.27], [3.84, 0.52, 36.55], [1.88, 0.46, 33.17], [3.52, 2.29, 31.0], [1.7, 8.05, 39.27], [3.91, 8.03, 36.55], [2.77, 8.1, 33.04], [2.53, 11.67, 31.21], [-1.67, 9.93, 39.27], [0.54, 9.91, 36.55], [-1.45, 10.39, 33.29], [-0.46, 11.42, 29.64], [1.66, 4.29, 39.27], [3.87, 4.28, 36.55], [2.05, 4.37, 33.69], [3.67, 6.11, 29.76], [-1.7, 6.17, 39.27], [0.5, 6.16, 36.55], [-1.36, 5.49, 33.48], [-0.18, 7.77, 31.91]], "largest_force_eV_per_A": 0.049}, "notes_on_the_results": {"warnings": ["The joined cell has rearranged, moving an atom of As in MgSiAs₂ by 2.8 Å and an atom of La in La by 3.9 Å, and another search could end elsewhere.", "Alone, the slab of La has rearranged, moving an atom of La by 1.8 Å. Its bare levels are that slab's, and the work is measured against it.", "In the joined cell, through much of the slab of La, some distances between neighbours have changed by about 0.6 Å beyond any strain, so it may no longer have the structure that is named."]}, "run_times": ["structure search with the learned potential PET-MAD and D3 (116 atoms): 201 s on 16 vCPUs (Intel Xeon).", "r²SCAN+rVV10 potentials and edges of a bulk crystal in our DFT code (8 atoms): 14 s on 16 vCPUs (Intel Xeon).", "HSE06 band edges of a bulk crystal in our DFT code (8 atoms): 16 s on 16 vCPUs (AMD EPYC).", "r²SCAN+rVV10 relaxation of a slab in our DFT code, 2 runs (88 to 116 atoms): 153 to 831 s each on 16 vCPUs (AMD EPYC).", "r²SCAN+rVV10 single point of a slab in our DFT code, 2 runs (88 to 116 atoms): 134 to 376 s each on 16 vCPUs (AMD EPYC).", "r²SCAN+rVV10 relaxation of a slab in our DFT code (28 atoms): 186 s on 16 vCPUs (AMD EPYC).", "r²SCAN+rVV10 single point of a slab in our DFT code (28 atoms): 109 s on 16 vCPUs (AMD EPYC)."]}